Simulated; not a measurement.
{"series": "Core-level shifts of N in bulk 2H-MoS₂", "what_changes": "its site, its partner and the charge", "about": "These values are gathered from the members' own records, and the series may have further members that aren't given here. A pair of members is compared in the methods that have both. The methods disagree on it if two put it in opposite orders, each by more than any stated margin, and it's otherwise too close to tell if one is within that margin. Signs are counted likewise. A percentage is null where the mean size is within the margin. Agreement between methods doesn't show that they're right.", "quantities": [{"quantity": "its N 1s shift, against the line of N_S(-1) in the same crystal, in eV", "methods_and_checks": ["Each is a ΔSCF shift in VASP, with a whole core hole, on r²SCAN's structure in a cell of 120 sites, and is positive for a higher binding energy. A small v is a vacancy. This method missed its lab check: r²SCAN's shifts of hosts' atoms were a mean 56% off those measured for the same bonds at surfaces, at interfaces and in films, mostly too large at charged defects and too small at neutral ones, and its shifts of guests were 89% off. That of Si–H in silicon had the wrong sign, and no metal's line was checked."], "members": [{"member": "C_S–N_S(-1)", "note": "The N has 1 C at 1.58 Å and 3 Mo at 2.04 Å.", "r²SCAN": 1.25, "HSE06": 1.26, "PBEsol": 1.21}, {"member": "Cl_S–N_S(0)", "note": "The N has 3 Mo at 1.99 to 2.00 Å.", "r²SCAN": 0.63, "HSE06": 0.64, "PBEsol": 0.6}, {"member": "F_S–N_S(0)", "note": "The N has 3 Mo at 1.97 to 1.98 Å and 1 F at 2.41 Å.", "r²SCAN": 0.74, "HSE06": 0.76, "PBEsol": 0.72}, {"member": "N_S–H_i(0)", "note": "The N has 1 H at 1.02 Å and 3 Mo at 2.09 Å.", "r²SCAN": 1.73, "HSE06": 1.75, "PBEsol": 1.65}, {"member": "N_S–N_S(0)", "note": "The N has 1 N at 1.53 Å and 3 Mo at 2.03 Å.", "r²SCAN": 2.59, "HSE06": 2.63, "PBEsol": 2.52}, {"member": "N_S–O_S(-1)", "note": "The N has 3 Mo at 2.02 Å and 1 O at 2.39 Å.", "r²SCAN": -0.07, "HSE06": -0.05, "PBEsol": -0.07}, {"member": "N_S–P_S(0)", "note": "The N has 3 Mo at 2.00 Å and 1 P at 2.02 Å.", "r²SCAN": 2.16, "HSE06": 2.28}, {"member": "N_S–Re_Mo(0)", "note": "The N has 1 Re at 2.02 Å and 2 Mo at 2.03 Å.", "r²SCAN": 0.68, "PBEsol": 0.66}, {"member": "N_S–Ti_Mo(-1)", "note": "The N has 1 Ti at 1.97 Å and 2 Mo at 1.98 Å.", "r²SCAN": -0.08, "HSE06": 0.01, "PBEsol": -0.09}, {"member": "N_S–W_Mo(-1)", "note": "The N has 1 W at 2.01 Å and 2 Mo at 2.03 Å.", "r²SCAN": 0.01, "HSE06": 0.0, "PBEsol": 0.01}, {"member": "N_S–v_S(+1)", "note": "The N has 3 Mo at 1.93 Å.", "r²SCAN": 2.21, "HSE06": 2.34, "PBEsol": 2.05}], "agreement": {"margin": 0.1, "all methods": {"on_each_member's_sign": {"agree": 8, "disagree": 0, "too_close_to_tell": 3}, "on_each_pair's_order": {"agree": 48, "disagree": 0, "too_close_to_tell": 6}}, "HSE06 against r²SCAN": {"on_each_member's_sign": {"agree": 7, "disagree": 0, "too_close_to_tell": 3}, "on_each_pair's_order": {"agree": 41, "disagree": 0, "too_close_to_tell": 4}, "mean_difference": 0.045, "mean_absolute_difference_as_percent_of_the_mean_size": 4.1, "mean_absolute_difference_in_changes_between_members_as_percent_of_their_mean_size": 4.6}, "PBEsol against r²SCAN": {"on_each_member's_sign": {"agree": 7, "disagree": 0, "too_close_to_tell": 3}, "on_each_pair's_order": {"agree": 40, "disagree": 0, "too_close_to_tell": 5}, "mean_difference": -0.043, "mean_absolute_difference_as_percent_of_the_mean_size": 4.3, "mean_absolute_difference_in_changes_between_members_as_percent_of_their_mean_size": 4.7}}}]}